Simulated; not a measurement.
{"material": "I4/mcm SrS₂(112) on I4/mmm Bi₂O₂Se(103)", "family": "junctions of semiconductors and insulators", "design": {"substrate": "Bi2O2Se", "film": "SrS2", "fit": 1}, "method": "One abrupt interface between two stoichiometric slabs in vacuum, at 0 K, with the film strained to the substrate. Indices are on the axes of each space group's standard setting. Each crystal was relaxed beforehand in r²SCAN+rVV10 in VASP. The learned potential PET-MAD ranked its faces and endings, and with D3 chose the arrangement, and but for magnetic metals and some other magnets set the film's thinning and inner displacements and each slab's far face, which DFT holds as they are. r²SCAN+rVV10 in our DFT code (PAW, 480 eV, dipole correction) relaxed up to 6 Å on each side of the interface, and the same atoms of each slab alone, for up to three pairs of endings. The values are those of the pair with the highest work of separation less the cost of its two cuts, which is the potential's less what the bare slabs gain in DFT. Band edges are those of the unstrained bulk crystals in HSE06, plus any spin–orbit shift, lined up by the atoms' potentials in each slab's middle, and followed to the interface along any field there. The spin–orbit shifts of Bi₂O₂Se are HSE06's own, on that build. They're how far the whole zone's edges move, against the mean potential, when the coupling is turned on. The spin–orbit shifts of SrS₂ are from r²SCAN in VASP.", "check_against_measurements": {"summary": "The valence offsets were compared with published measurements on 103 pairs, whatever face was measured, and the conduction offsets on 40, many of them derived from measured gaps. They were 0.91 and 0.93 eV off (root mean square). Half of the valence offsets were within 0.38 eV, but 19 missed by over 1 eV, and the worst by 3.9 eV. Sorted afterwards, those with a face that is said to be made neutral by a partly filled plane, or with a warning of a field, did no better than predicting no change, and those with a gap of over 6 eV were about 1.2 eV off. The work and the dipole are unchecked. About a fifth of the library was added after this comparison: most of its magnets, ordered alloys and semimetals, every crystal of over 24 atoms, and those with Pr, Nd or a noble gas.", "properties": {"valence offset": {"bar": "missed, with a mean error in a change of 0.92 eV, against a bar of 0.35 and 1.76 for predicting no change", "least_change_taken_as_resolved": "0.95 eV"}, "conduction offset": {"bar": "missed, with a mean error in a change of 0.70 eV, against a bar of 0.35 and 1.42 for predicting no change", "least_change_taken_as_resolved": "0.95 eV"}}}, "known_limit": "Our DFT code often warns that a k-mesh, which is shifted off Γ, lacks the crystal's symmetry. For 107 bulk crystals with that warning, the HSE06 gaps were within 0.1 eV of VASP's. Its effect on the slabs is untested.", "warnings": ["Nothing tests how far the two crystals would react in time, or whether this interface could be grown. Other faces, endings or oxygen contents can give very different values."], "caution": "Some of these results are doubtful; see the notes after them.", "substrate": {"formula": "Bi2O2Se", "space_group": "I4/mmm", "lattice_lengths_A": [3.884, 3.884, 12.224], "face": "(103)", "cells_in_the_ending": 1, "outer_planes_before_relaxing": "O, BiSe at 0.6 Å, Bi at 0.9 Å, O at 1.4 Å", "on_the_relaxed_bare_face": "each element's outermost atom lies at a depth of 0.0 Å for O, 0.6 Å for Bi and 0.8 Å for Se", "hse06_gap_eV": 0.86, "r2scan_rvv10_gap_without_spin_orbit_coupling_eV": 0.85, "spin_orbit_coupling_included": true, "bare_ionisation_energy_eV": 5.47, "bare_electron_affinity_eV": 4.62}, "film": {"formula": "SrS2", "space_group": "I4/mcm", "lattice_lengths_A": [6.103, 6.103, 7.635], "face": "(112)", "cells_in_the_ending": 1, "outer_planes_before_relaxing": "S, Sr₂S₂ at 0.7 Å, S at 1.4 Å, S at 2.9 Å", "on_the_relaxed_bare_face": "each element's outermost atom lies at a depth of 0.0 Å for S and 0.8 Å for Sr", "note": "The lattice lengths are the unstrained crystal's, and the bare levels the strained film's.", "hse06_gap_eV": 2.35, "r2scan_rvv10_gap_without_spin_orbit_coupling_eV": 1.68, "spin_orbit_coupling_included": true, "bare_ionisation_energy_eV": 4.32, "bare_electron_affinity_eV": 1.97}, "fit": "2 cells of SrS₂(112) on 3 of Bi₂O₂Se(103), with [3-1-1] along [3-3-1], in 98.4 Å² and 204 atoms; the film is strained by +1.1% and −2.2% in the plane and +0.2% along its normal", "values": {"valence_offset_eV": 0.71, "conduction_offset_eV": 2.21, "work_of_separation_J_per_m2": 0.81, "shortest_distance_across_A": 2.41, "interface_dipole_eV": -0.44, "alignment": "staggered (type II), with the lower conduction edge in Bi₂O₂Se and the higher valence edge in SrS₂"}, "standard_errors": {}, "definitions": {"valence_offset_eV": "The film's valence edge less the substrate's.", "conduction_offset_eV": "The film's conduction edge less the substrate's.", "work_of_separation_J_per_m2": "The energy to part the interface into two relaxed slabs, with the film still strained.", "shortest_distance_across_A": "The shortest distance between an atom of the substrate and one of the film.", "interface_dipole_eV": "How far joining raises the film's levels against the substrate's, from where a common vacuum level puts them."}, "search": ["the learned potential PET-MAD, with D3's dispersion, relaxed 32 placings, and has a work of separation of 0.82 J/m² for this one", "Bi₂O₂Se ends, before relaxing and in one cell of its face, in O, BiSe at 0.6 Å, Bi at 0.9 Å, O at 1.4 Å", "SrS₂ ends, before relaxing and in one cell of its face, in S, Sr₂S₂ at 0.7 Å, S at 1.4 Å, S at 2.9 Å"], "other_endings": [], "bonding": "shortest distance across 2.41 Å (Sr–O, the film's atom first); contacts within 1.17 times their covalent radii and 0.7 Å of both atoms' shortest: Sr–O 2.0 per nm² at 2.41–2.46 Å, S–Bi 2.0 per nm² at 2.82–2.85 Å, Sr–Se 2.0 per nm² at 3.19–3.22 Å", "structure": {"cell_A": [[-5.827, -8.444, 0.0], [5.827, -8.444, 0.0], [0.0, 0.0, 56.0]], "symbols": "O Bi Se Bi O O Bi Se Bi O O Bi Se Bi O O Bi Se Bi O O Bi Se Bi O O Bi Se Bi O O Bi Se Bi O O Bi Se Bi O O Bi Se Bi O O Bi Se Bi O O Bi Se Bi O O Bi Se Bi O O Bi Se Bi O O Bi Se Bi O O Bi Se Bi O O Bi Se Bi O O Bi Se Bi O O Bi Se Bi O O Bi Se Bi O O Bi Se Bi O O Bi Se Bi O O Bi Se Bi O O Bi Se Bi O O Bi Se Bi O S Sr Sr S S S S Sr Sr S S S S Sr Sr S S S S Sr Sr S S S S Sr Sr S S S S Sr Sr S S S S Sr Sr S S S S Sr Sr S S S S Sr Sr S S S S Sr Sr S S S S Sr Sr S S S S Sr Sr S S S S Sr Sr S S S S Sr Sr S S S", "substrate_atoms": 120, "positions_from_the_learned_potential_A": [[-0.03, -1.76, 7.32], [-0.02, -4.0, 7.85], [-1.95, -6.45, 8.11], [3.8, -9.37, 8.15], [-1.96, -3.07, 8.66], [-0.01, -4.31, 10.04], [-0.0, -6.6, 10.45], [0.03, -0.81, 10.68], [-1.95, -3.46, 11.0], [-1.95, -5.65, 11.47], [-0.0, -7.04, 12.83], [3.88, -9.29, 13.37], [-0.0, -3.49, 13.53], [-1.94, -6.13, 13.7], [-1.94, -8.38, 14.24], [3.88, -9.72, 15.64], [-1.94, -3.53, 16.18], [-0.0, -6.17, 16.34], [-0.0, -0.36, 16.51], [-0.0, -2.62, 17.05], [-1.94, -3.96, 18.45], [-1.94, -6.21, 18.99], [3.88, -8.85, 19.16], [-0.0, -3.04, 19.32], [-0.0, -5.3, 19.86], [-1.94, -6.64, 21.26], [-0.0, -0.44, 21.8], [-1.94, -3.08, 21.97], [-0.0, -5.72, 22.13], [-0.0, -7.98, 22.67], [0.03, -0.89, 24.04], [-0.01, -3.24, 24.62], [-1.93, -5.77, 24.74], [-0.02, -8.39, 24.93], [3.94, -10.66, 25.43], [-0.03, -3.66, 26.92], [0.43, -5.97, 27.69], [-2.07, -8.68, 27.6], [-1.85, -2.72, 27.68], [-2.48, -4.73, 28.51], [-1.97, -10.2, 7.32], [-1.97, -12.44, 7.85], [1.93, -6.45, 8.11], [-3.96, -9.37, 8.15], [1.92, -3.07, 8.66], [-1.95, -12.75, 10.04], [3.88, -6.6, 10.45], [-1.92, -9.25, 10.68], [1.93, -3.46, 11.0], [1.93, -5.65, 11.47], [3.88, -7.04, 12.83], [-3.88, -9.29, 13.37], [-1.94, -11.93, 13.53], [1.94, -6.13, 13.7], [1.94, -8.38, 14.24], [-3.88, -9.72, 15.64], [1.94, -3.53, 16.18], [3.88, -6.17, 16.34], [-1.94, -8.81, 16.51], [-1.94, -11.06, 17.05], [1.94, -3.96, 18.45], [1.94, -6.21, 18.99], [-3.88, -8.85, 19.16], [-1.94, -11.49, 19.32], [-1.94, -13.74, 19.86], [1.94, -6.64, 21.26], [-1.94, -8.89, 21.8], [1.94, -3.08, 21.97], [3.88, -5.72, 22.13], [3.88, -7.98, 22.67], [-1.94, -9.35, 24.06], [-1.91, -11.58, 24.61], [1.91, -5.76, 24.88], [3.98, -8.4, 24.99], [-3.89, -10.69, 25.49], [-1.92, -11.99, 26.96], [-1.71, -14.18, 27.56], [1.97, -8.44, 27.66], [-3.92, -10.81, 27.64], [2.15, -5.07, 28.57], [1.91, -10.2, 7.32], [1.92, -12.44, 7.85], [-0.01, -14.9, 8.11], [-0.08, -9.37, 8.15], [-0.02, -11.51, 8.66], [1.93, -12.75, 10.04], [-3.89, -6.6, 10.45], [1.97, -9.25, 10.68], [-0.01, -11.91, 11.0], [-0.01, -14.09, 11.47], [-3.88, -7.04, 12.83], [-0.0, -9.29, 13.37], [1.94, -11.93, 13.53], [-0.0, -14.57, 13.7], [-0.0, -16.82, 14.24], [-0.0, -9.72, 15.64], [-0.0, -11.97, 16.18], [-3.88, -6.17, 16.34], [1.94, -8.81, 16.51], [1.94, -11.06, 17.05], [-0.0, -12.4, 18.45], [-0.0, -14.65, 18.99], [-0.0, -8.85, 19.16], [1.94, -11.49, 19.32], [1.94, -13.74, 19.86], [-0.0, -15.08, 21.26], [1.94, -8.89, 21.8], [-0.0, -11.53, 21.97], [-3.88, -5.72, 22.13], [-3.88, -7.98, 22.67], [1.92, -9.29, 24.09], [1.97, -11.49, 24.5], [-0.03, -14.24, 24.71], [-3.93, -8.39, 24.95], [-0.02, -10.66, 25.47], [2.01, -11.89, 26.69], [-3.83, -5.63, 27.14], [0.07, -0.15, 27.37], [-0.0, -11.01, 27.72], [0.22, -13.24, 28.08], [-3.12, -6.34, 48.68], [-1.18, -8.42, 47.85], [-1.18, -12.7, 47.85], [1.77, -9.5, 47.95], [1.76, -11.61, 47.95], [1.09, -14.78, 47.32], [-0.7, -10.56, 45.77], [1.46, -12.67, 45.09], [1.45, -8.45, 45.09], [-1.44, -13.73, 45.07], [4.38, -7.39, 45.07], [3.55, -10.56, 44.37], [-3.93, -6.34, 42.91], [-1.8, -8.45, 42.21], [-1.81, -12.67, 42.22], [1.11, -9.5, 42.22], [1.1, -11.62, 42.21], [0.32, -14.78, 41.52], [-1.37, -10.56, 40.04], [0.76, -12.67, 39.35], [0.75, -8.45, 39.35], [-2.16, -5.28, 39.35], [-2.16, -7.39, 39.35], [2.87, -10.56, 38.66], [1.19, -14.78, 37.17], [3.31, -8.45, 36.48], [-2.52, -4.23, 36.48], [0.4, -9.5, 36.48], [0.39, -11.62, 36.48], [-0.39, -14.78, 35.79], [3.76, -10.58, 34.31], [0.04, -12.68, 33.58], [0.07, -8.49, 33.68], [-2.85, -5.28, 33.61], [-2.86, -7.39, 33.55], [2.18, -10.57, 32.9], [0.46, -14.82, 31.32], [2.67, -8.52, 30.75], [2.61, -12.77, 30.78], [-0.27, -9.46, 30.89], [-0.45, -11.54, 30.71], [-1.35, -14.74, 30.28], [2.7, -6.34, 48.68], [4.64, -8.42, 47.85], [-1.18, -4.25, 47.85], [-4.06, -9.5, 47.95], [1.76, -3.17, 47.95], [1.09, -6.33, 47.32], [-0.7, -2.12, 45.77], [1.46, -4.22, 45.09], [-4.37, -8.45, 45.09], [-1.44, -5.29, 45.07], [-1.45, -7.39, 45.07], [-2.28, -10.56, 44.37], [1.9, -6.34, 42.91], [4.02, -8.45, 42.21], [-1.81, -4.23, 42.22], [-4.71, -9.5, 42.22], [1.1, -3.17, 42.21], [0.32, -6.34, 41.52], [-1.37, -2.12, 40.04], [0.76, -4.23, 39.35], [-5.08, -8.45, 39.35], [-2.16, -13.73, 39.35], [3.66, -7.39, 39.35], [-2.95, -10.56, 38.66], [1.19, -6.34, 37.17], [-2.51, -8.45, 36.48], [-2.52, -12.67, 36.48], [0.4, -1.06, 36.48], [0.39, -3.17, 36.48], [-0.39, -6.34, 35.79], [-2.07, -10.59, 34.31], [0.05, -4.2, 33.61], [-5.76, -8.43, 33.62], [2.99, -5.29, 33.68], [2.99, -7.39, 33.65], [-3.65, -10.48, 32.9], [0.66, -6.41, 31.63], [-3.05, -8.41, 30.67], [2.51, -4.23, 30.85], [-0.2, -1.05, 30.85], [-0.41, -3.13, 30.61], [-0.83, -6.2, 30.2]], "relaxed_positions_A": [[-0.03, -1.76, 7.32], [-0.02, -4.0, 7.85], [-1.95, -6.45, 8.11], [3.8, -9.37, 8.15], [-1.96, -3.07, 8.66], [-0.01, -4.31, 10.04], [-0.0, -6.6, 10.45], [0.03, -0.81, 10.68], [-1.95, -3.46, 11.0], [-1.95, -5.65, 11.47], [0.0, -7.04, 12.83], [3.88, -9.29, 13.37], [0.0, -3.49, 13.53], [-1.94, -6.13, 13.7], [-1.94, -8.38, 14.24], [3.88, -9.72, 15.64], [-1.94, -3.53, 16.18], [0.0, -6.17, 16.34], [0.0, -0.36, 16.51], [0.0, -2.62, 17.05], [-1.94, -3.96, 18.45], [-1.94, -6.21, 18.99], [3.88, -8.85, 19.16], [0.0, -3.04, 19.32], [0.0, -5.3, 19.86], [-1.94, -6.64, 21.26], [0.0, -0.44, 21.8], [-1.94, -3.08, 21.97], [0.0, -5.72, 22.13], [0.0, -7.98, 22.67], [0.03, -0.89, 24.04], [-0.02, -3.22, 24.64], [-1.93, -5.77, 24.74], [-0.02, -8.38, 24.92], [3.93, -10.66, 25.43], [-0.05, -3.66, 26.93], [0.44, -5.95, 27.68], [-2.04, -8.7, 27.63], [-1.86, -2.7, 27.7], [-2.5, -4.7, 28.54], [-1.97, -10.2, 7.32], [-1.97, -12.44, 7.85], [1.93, -6.45, 8.11], [-3.96, -9.37, 8.15], [1.92, -3.07, 8.66], [-1.95, -12.75, 10.04], [3.88, -6.6, 10.45], [-1.92, -9.25, 10.68], [1.93, -3.46, 11.0], [1.93, -5.65, 11.47], [3.88, -7.04, 12.83], [-3.88, -9.29, 13.37], [-1.94, -11.93, 13.53], [1.94, -6.13, 13.7], [1.94, -8.38, 14.24], [-3.88, -9.72, 15.64], [1.94, -3.53, 16.18], [3.88, -6.17, 16.34], [-1.94, -8.81, 16.51], [-1.94, -11.06, 17.05], [1.94, -3.96, 18.45], [1.94, -6.21, 18.99], [-3.88, -8.85, 19.16], [-1.94, -11.49, 19.32], [-1.94, -13.74, 19.86], [1.94, -6.64, 21.26], [-1.94, -8.89, 21.8], [1.94, -3.08, 21.97], [3.88, -5.72, 22.13], [3.88, -7.98, 22.67], [-1.94, -9.35, 24.06], [-1.92, -11.56, 24.64], [1.9, -5.78, 24.92], [3.97, -8.4, 24.98], [-3.9, -10.69, 25.51], [-1.92, -11.99, 26.96], [-1.71, -14.16, 27.56], [1.96, -8.46, 27.66], [-3.94, -10.77, 27.66], [2.14, -5.08, 28.58], [1.91, -10.2, 7.32], [1.92, -12.44, 7.85], [-0.01, -14.9, 8.11], [-0.08, -9.37, 8.15], [-0.02, -11.51, 8.66], [1.93, -12.75, 10.04], [-3.89, -6.6, 10.45], [1.97, -9.25, 10.68], [-0.01, -11.91, 11.0], [-0.01, -14.09, 11.47], [-3.88, -7.04, 12.83], [0.0, -9.29, 13.37], [1.94, -11.93, 13.53], [0.0, -14.57, 13.7], [0.0, -16.82, 14.24], [0.0, -9.72, 15.64], [0.0, -11.97, 16.18], [-3.88, -6.17, 16.34], [1.94, -8.81, 16.51], [1.94, -11.06, 17.05], [0.0, -12.4, 18.45], [0.0, -14.65, 18.99], [0.0, -8.85, 19.16], [1.94, -11.49, 19.32], [1.94, -13.74, 19.86], [0.0, -15.08, 21.26], [1.94, -8.89, 21.8], [0.0, -11.53, 21.97], [-3.88, -5.72, 22.13], [-3.88, -7.98, 22.67], [1.92, -9.29, 24.09], [1.96, -11.49, 24.51], [-0.02, -14.25, 24.72], [-3.94, -8.38, 24.93], [-0.02, -10.66, 25.47], [2.02, -11.91, 26.69], [-3.83, -5.62, 27.17], [0.06, -0.16, 27.38], [-0.01, -10.99, 27.73], [0.21, -13.25, 28.09], [-3.12, -6.33, 48.69], [-1.18, -8.41, 47.86], [-1.18, -12.69, 47.87], [1.78, -9.49, 47.96], [1.77, -11.6, 47.96], [1.1, -14.77, 47.33], [-0.69, -10.55, 45.78], [1.46, -12.66, 45.1], [1.46, -8.44, 45.11], [-1.44, -13.72, 45.08], [4.38, -7.38, 45.08], [3.56, -10.55, 44.38], [-3.92, -6.33, 42.92], [-1.8, -8.44, 42.22], [-1.8, -12.66, 42.23], [1.12, -9.49, 42.23], [1.11, -11.61, 42.22], [0.32, -14.77, 41.53], [-1.36, -10.55, 40.05], [0.76, -12.66, 39.36], [0.76, -8.44, 39.36], [-2.15, -5.27, 39.36], [-2.16, -7.38, 39.36], [2.88, -10.55, 38.67], [1.2, -14.77, 37.19], [3.32, -8.44, 36.49], [-2.51, -4.22, 36.5], [0.41, -9.49, 36.5], [0.4, -11.61, 36.49], [-0.39, -14.77, 35.8], [3.77, -10.58, 34.31], [0.04, -12.68, 33.59], [0.08, -8.48, 33.7], [-2.85, -5.27, 33.63], [-2.86, -7.38, 33.57], [2.18, -10.55, 32.92], [0.47, -14.82, 31.33], [2.7, -8.51, 30.76], [2.61, -12.74, 30.81], [-0.23, -9.46, 30.93], [-0.47, -11.54, 30.7], [-1.34, -14.72, 30.3], [2.71, -6.33, 48.69], [4.65, -8.41, 47.86], [-1.18, -4.24, 47.87], [-4.05, -9.49, 47.96], [1.77, -3.16, 47.96], [1.1, -6.32, 47.33], [-0.69, -2.11, 45.78], [1.46, -4.21, 45.1], [-4.37, -8.44, 45.11], [-1.44, -5.28, 45.08], [-1.44, -7.38, 45.08], [-2.27, -10.55, 44.38], [1.91, -6.33, 42.92], [4.03, -8.44, 42.22], [-1.8, -4.22, 42.23], [-4.71, -9.49, 42.23], [1.11, -3.16, 42.22], [0.32, -6.32, 41.53], [-1.36, -2.11, 40.05], [0.76, -4.22, 39.36], [-5.07, -8.44, 39.36], [-2.15, -13.71, 39.36], [3.67, -7.38, 39.36], [-2.95, -10.55, 38.67], [1.2, -6.33, 37.19], [-2.51, -8.44, 36.49], [-2.51, -12.66, 36.5], [0.41, -1.05, 36.5], [0.4, -3.16, 36.49], [-0.39, -6.32, 35.8], [-2.07, -10.59, 34.32], [0.05, -4.2, 33.61], [-5.75, -8.43, 33.64], [3.0, -5.27, 33.7], [2.99, -7.38, 33.66], [-3.64, -10.46, 32.91], [0.64, -6.43, 31.63], [-3.0, -8.4, 30.69], [2.5, -4.23, 30.86], [-0.15, -1.04, 30.87], [-0.41, -3.12, 30.58], [-0.86, -6.16, 30.21]], "largest_force_eV_per_A": 0.029}, "notes_on_the_results": {"warnings": ["The comparison with measurements had no search of the whole zone, and took every spin–orbit shift from r²SCAN, so it doesn't test how the edges of Bi₂O₂Se are found here."]}, "run_times": ["structure search with the learned potential PET-MAD and D3 (204 atoms): 409 s on 16 vCPUs (AMD EPYC).", "r²SCAN+rVV10 potentials and edges of a bulk crystal in our DFT code, 2 runs (5 to 6 atoms): 5 s each on 16 vCPUs (AMD EPYC).", "HSE06 band edges of a bulk crystal in our DFT code, 2 runs (5 to 6 atoms): 6 to 10 s each on 16 vCPUs (AMD EPYC).", "r²SCAN+rVV10 relaxation of a slab in our DFT code, 3 runs (84 to 204 atoms): 118 to 425 s each on 16 vCPUs (AMD EPYC, Intel Xeon).", "r²SCAN+rVV10 single point of a slab in our DFT code, 3 runs (84 to 204 atoms): 28 to 246 s each on 16 vCPUs (AMD EPYC).", "HSE06 band edges of Bi₂O₂Se, at listed points and over the zone, in our DFT code (5 atoms): 14 s on 16 vCPUs (AMD EPYC).", "HSE06 band edges of Bi₂O₂Se over the zone, without and with spin–orbit coupling, each started from r²SCAN, in our DFT code (5 atoms): 34 s on 16 vCPUs (Intel Xeon).", "HSE06 band edges of SrS₂, at listed points and over the zone, in our DFT code (6 atoms): 15 s on 16 vCPUs (Intel Xeon)."]}